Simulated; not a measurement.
{"series": "Single impacts of Ar at 50 eV on bare faces of the class: layered, along the normal, aimed at a point 0.1 Å from the highest atom", "what_changes": "the material or face, and with it the cell", "about": "These values are gathered from the members' own records, and the series may have further members that aren't given here. A pair of members is compared in the methods that have both. The methods disagree on it if two put it in opposite orders, each by more than any stated margin, and it's otherwise too close to tell if one is within that margin. Signs are counted likewise. A percentage is null where the mean size is within the margin. Agreement between methods doesn't show that they're right.", "quantities": [{"quantity": "the share of its energy that the projectile takes away, in %", "methods_and_checks": ["Each value is from one trajectory of a neutral atom into a slab at rest, by Born–Oppenheimer dynamics in VASP in the functional that is named. It hasn't been checked against measurements. The periodic cells are small, which can change what leaves and the damage. Such cells were tested against much larger ones with Ar, on a learned potential. Where either cell lost an atom off its top, both lost as many in about 70%. The counts of broken bonds differed by 28% of their mean. Bonds are judged by distance."], "members": [{"member": "a monolayer of MoS₂", "note": "In r²SCAN: The Ar is reflected, and keeps 0.86 eV (1.7% of its energy). Knocked out through the back: S. Once relaxed, atoms of the slab that have moved by over 1 Å: 1 S (it began level with the host's top), of which 1 took a like atom's place. The furthest move is 3.18 Å. Bonds between its remaining atoms that are broken: none. New ones: none. Its own record lists a doubt.", "r²SCAN": 1.7}, {"member": "a monolayer of WSe₂", "note": "In r²SCAN: The Ar is reflected, and keeps 6.38 eV (12.8% of its energy). Knocked out through the back: Se. Once relaxed, the slab's remaining atoms are within 0.2 Å of their places, and no bond between them is broken or new. Its own record lists a doubt.", "r²SCAN": 12.8}, {"member": "a monolayer of WS₂", "note": "In r²SCAN: The Ar is reflected, and keeps 0.73 eV (1.5% of its energy). Knocked out through the back: S. Once relaxed, atoms of the slab that have moved by over 1 Å: 1 S (it began level with the host's top). The furthest move is 5.90 Å. Bonds between its remaining atoms that are broken: 3 W–S. New ones: 3 W–W and 1 S–S (1.93 to 2.84 Å). Its own record lists a doubt.", "r²SCAN": 1.5, "PBEsol": 1.5, "RPBE": 2.6}]}, {"quantity": "the projectile's greatest depth beneath the host's highest atom, in Å", "methods_and_checks": ["Each value is from one trajectory of a neutral atom into a slab at rest, by Born–Oppenheimer dynamics in VASP in the functional that is named. It hasn't been checked against measurements."], "members": [{"member": "a monolayer of MoS₂", "note": "Its own record lists a doubt.", "r²SCAN": -0.58}, {"member": "a monolayer of WSe₂", "note": "Its own record lists a doubt.", "r²SCAN": -1.15}, {"member": "a monolayer of WS₂", "note": "Its own record lists a doubt.", "r²SCAN": -0.63, "PBEsol": -0.61, "RPBE": -0.66}]}, {"quantity": "the greatest kinetic energy of any of the slab's atoms, in eV", "methods_and_checks": ["Each value is from one trajectory of a neutral atom into a slab at rest, by Born–Oppenheimer dynamics in VASP in the functional that is named. It hasn't been checked against measurements."], "members": [{"member": "a monolayer of MoS₂", "note": "Its own record lists a doubt.", "r²SCAN": 33.4}, {"member": "a monolayer of WSe₂", "note": "Its own record lists a doubt.", "r²SCAN": 35.27}, {"member": "a monolayer of WS₂", "note": "Its own record lists a doubt.", "r²SCAN": 32.47, "PBEsol": 32.99, "RPBE": 32.81}]}, {"quantity": "the potential energy at the step with the greatest force on the projectile, in eV", "methods_and_checks": ["Single points in VASP on structures from one r²SCAN trajectory for each member, counted from the slab at rest and the projectile far away. All the methods share those structures, and what an impact leaves is partly chance, so their agreement doesn't make a jump between members a trend. No such energy has been checked against a measurement."], "members": [{"member": "a monolayer of MoS₂", "note": "Its own record lists a doubt.", "r²SCAN": 23.5, "r²SCAN+rVV10": 23.33, "PBEsol": 22.68, "RPBE": 24.02}, {"member": "a monolayer of WSe₂", "note": "Its own record lists a doubt.", "r²SCAN": 33.87, "r²SCAN+rVV10": 33.7, "PBEsol": 32.98, "RPBE": 34.42}, {"member": "a monolayer of WS₂", "note": "Its own record lists a doubt.", "r²SCAN": 23.03, "r²SCAN+rVV10": 22.85, "PBEsol": 22.16, "RPBE": 23.5, "HSE06": 23.32}], "agreement": {"margin": 0.2, "all methods": {"on_each_member's_sign": {"agree": 3, "disagree": 0}, "on_each_pair's_order": {"agree": 3, "disagree": 0}}, "r²SCAN+rVV10 against r²SCAN": {"on_each_member's_sign": {"agree": 3, "disagree": 0}, "on_each_pair's_order": {"agree": 3, "disagree": 0}, "mean_difference": -0.173, "mean_absolute_difference_as_percent_of_the_mean_size": 0.6, "mean_absolute_difference_in_changes_between_members_as_percent_of_their_mean_size": 0.1}, "PBEsol against r²SCAN": {"on_each_member's_sign": {"agree": 3, "disagree": 0}, "on_each_pair's_order": {"agree": 3, "disagree": 0}, "mean_difference": -0.86, "mean_absolute_difference_as_percent_of_the_mean_size": 3.2, "mean_absolute_difference_in_changes_between_members_as_percent_of_their_mean_size": 0.6}, "RPBE against r²SCAN": {"on_each_member's_sign": {"agree": 3, "disagree": 0}, "on_each_pair's_order": {"agree": 3, "disagree": 0}, "mean_difference": 0.513, "mean_absolute_difference_as_percent_of_the_mean_size": 1.9, "mean_absolute_difference_in_changes_between_members_as_percent_of_their_mean_size": 0.7}}}, {"quantity": "the lasting energy of the relaxed slab and of all that left it, in eV", "methods_and_checks": ["Single points in VASP on structures from one r²SCAN trajectory for each member, counted from the slab at rest and the projectile far away. All the methods share those structures, and what an impact leaves is partly chance, so their agreement doesn't make a jump between members a trend. No such energy has been checked against a measurement. The periodic cells are small, which can change what leaves and the damage. Such cells were tested against much larger ones with Ar, on a learned potential. Where either cell lost an atom off its top, both lost as many in about 70%. The counts of broken bonds differed by 28% of their mean. Bonds are judged by distance."], "members": [{"member": "a monolayer of MoS₂", "note": "One k-point couples the damage to its periodic images, so each method's value includes +0.01 eV, by which a shifted 2×2 mesh changes r²SCAN's on the same structures. Its own record lists a doubt.", "r²SCAN": 5.81, "r²SCAN+rVV10": 6.04, "PBEsol": 6.39, "RPBE": 5.09}, {"member": "a monolayer of WSe₂", "note": "One k-point couples the damage to its periodic images, so each method's value includes -0.01 eV, by which a shifted 2×2 mesh changes r²SCAN's on the same structures. Its own record lists a doubt.", "r²SCAN": 5.33, "r²SCAN+rVV10": 5.59, "PBEsol": 5.95, "RPBE": 4.5}, {"member": "a monolayer of WS₂", "note": "One k-point couples the damage to its periodic images, so each method's value includes +0.02 eV, by which a shifted 2×2 mesh changes r²SCAN's on the same structures. Its own record lists a doubt.", "r²SCAN": 9.96, "r²SCAN+rVV10": 10.27, "PBEsol": 10.63, "RPBE": 8.78}], "agreement": {"margin": 0.3, "all methods": {"on_each_member's_sign": {"agree": 3, "disagree": 0}, "on_each_pair's_order": {"agree": 3, "disagree": 0}}, "r²SCAN+rVV10 against r²SCAN": {"on_each_member's_sign": {"agree": 3, "disagree": 0}, "on_each_pair's_order": {"agree": 3, "disagree": 0}, "mean_difference": 0.267, "mean_absolute_difference_as_percent_of_the_mean_size": 3.8, "mean_absolute_difference_in_changes_between_members_as_percent_of_their_mean_size": 1.7}, "PBEsol against r²SCAN": {"on_each_member's_sign": {"agree": 3, "disagree": 0}, "on_each_pair's_order": {"agree": 3, "disagree": 0}, "mean_difference": 0.623, "mean_absolute_difference_as_percent_of_the_mean_size": 8.9, "mean_absolute_difference_in_changes_between_members_as_percent_of_their_mean_size": 1.9}, "RPBE against r²SCAN": {"on_each_member's_sign": {"agree": 3, "disagree": 0}, "on_each_pair's_order": {"agree": 3, "disagree": 0}, "mean_difference": -0.91, "mean_absolute_difference_as_percent_of_the_mean_size": 12.9, "mean_absolute_difference_in_changes_between_members_as_percent_of_their_mean_size": 9.9}}}]}